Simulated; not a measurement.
{"property": "nucleation of a metal on a surface: a small cluster, flat against heaped", "metal": "Nb", "atoms": 6, "substrate": "bare Ge(100), with buckled dimers (p(2×2))", "series": ["Nb clusters on bare Ge(100), with buckled dimers (p(2×2)), by the number of atoms", "Clusters of 6 atoms on bare Ge(100), with buckled dimers (p(2×2)), by the metal", "Clusters of 6 Nb atoms, by the substrate"], "slab": "The slab was cut from the bulk crystal, with 7 atomic layers and an H-capped back. The lowest 2 layers and their H are held. Its cell has 72 atoms. The p(2×2) buckling stands in for the real face's closely related c(4×2).", "method": "Plane-wave PAW DFT, with a dipole correction, a 2×2 k-mesh shifted off Γ and 0.03 eV of Gaussian smearing, from which the energies are extrapolated to none. r²SCAN+rVV10 (cutoff 510 eV) chose the structures. PBEsol (510 eV) and rev-vdW-DF2 (510 eV) relaxed those again wherever they give a value, with no wider search. All are on r²SCAN+rVV10's lattice. HSE06+D3(BJ) (510 eV) gives single points on r²SCAN+rVV10's structures. In the DFT code each final energy had a search for lower electronic states with collinear spins, which doesn't try every magnetic order. There is no spin–orbit, zero-point or thermal term, and no vibrations were calculated. The free atom is in each method's lowest state, which needn't be the real atom's.", "search": "The learned potentials PET-MAD-S v1.6.0 and PET-OMat-S v1.0.0 (with D3) and a third one relaxed 546 random, grown and altered starts, and any that split or came within 4.3 Å of its periodic image was dropped. r²SCAN+rVV10 at 450 eV on a 1×1 k-mesh shifted off Γ began to relax 22 of their low structures, and went on with 6, of which 3 had the full settings. A potential also chose some of the relaxations' steps, but every structure here ends on DFT's own forces (at most 0.06 eV/Å, or 0.08 in the other relaxed methods).", "definitions": "A cluster is heaped if an atom sits on top of others, or stands over 1.2 Å above one and clearly further from the slab, so an upright one counts. Any other is called flat, and can be tilted, puckered or even three-dimensional. Either may be a saddle. One under which a bond of the slab has parted counts apart, as reacted. Reactions, alloying and defects weren't searched for. But for their difference, the energies are of the lower of flat and heaped, and a positive binding is a gain.", "known_errors": "This method missed our own marks against measurements. In r²SCAN+rVV10, dimers' binding on metals had a median error of 47% (0.09 eV; always guessing the measured median gives 34%), too strong in 6 of 14, with the right sign in 10 of 11 changes over 0.1 eV. Lone atoms' binding, nearly all on metals, had a median error of 26% (0.53 eV; always guessing the measured median gives 15%), too strong in 21 of 26, with the right sign in 48 of 62 changes over 0.1 eV. Whether the flat cluster of six is the lower gave the observed wetting in 50 of 59 pairs, and wrongly said 'wets' in 9 and 'does not wet' in 0, while guessing that metals alone are wetted gets 50. No nitride, silica or passivated face was among these. A search of twice the effort from another seed, on 25 random pairs of this sort, ended over 0.1 eV lower for 8 of 129 structures and as much higher for 1 (by at most 1.2 eV, or 11% of that one's binding against free atoms). It found 6 forms that the first hadn't, and missed 3. With a denser mesh (and a metal one layer thicker) or a wider sheet, the binding per atom of 12 clusters of four against free atoms moved by at most 0.09 eV (2%). Heaped less flat moved by at most 0.11 eV (10% of its mean size), but for one case whose new search missed the lowest heap, by 2.0 eV.", "doubts": ["Some of these results are doubtful; see the notes after them."], "note": "Its flat form's atoms differ in height by 2.8 Å, so that form isn't a level layer.", "energies_eV": {"heaped less flat, for the whole cluster (positive if flat is lower)": {"r²SCAN+rVV10": -0.91, "rev-vdW-DF2": -1.08, "HSE06+D3(BJ)": -0.87}, "binding per atom, against lone adatoms": {"r²SCAN+rVV10": 0.11, "rev-vdW-DF2": 0.3, "HSE06+D3(BJ)": 0.36}, "binding of the last atom, against a lone adatom": {"r²SCAN+rVV10": -0.04, "rev-vdW-DF2": 0.4}, "energy per atom over the bulk metal": {"r²SCAN+rVV10": 0.94, "rev-vdW-DF2": 0.93}, "binding per atom, against free atoms": {"r²SCAN+rVV10": 5.82, "rev-vdW-DF2": 6.42, "HSE06+D3(BJ)": 5.89}, "binding against two clusters, of 4 and 2 atoms": {"r²SCAN+rVV10": -0.04, "rev-vdW-DF2": 0.34, "HSE06+D3(BJ)": 0.09}, "binding against two clusters, of 3 and 3 atoms": {"r²SCAN+rVV10": 0.6, "rev-vdW-DF2": 0.15}}, "agreement_on_the_sign": {"heaped less flat, for the whole cluster (positive if flat is lower)": "all 3 methods agree", "binding per atom, against lone adatoms": "all 3 methods agree"}, "changes_of_form": ["In PBEsol the heaped cluster reacted with the surface."], "reacted_over_the_lowest_intact_in_r²SCAN+rVV10_eV": -1.55, "structures_in_r²SCAN+rVV10": {"surface_cell_ang": [[11.31, 0.0], [0.0, 11.31]], "flat": {"shape": "three-dimensional", "raised_atoms": 0, "distances_between_neighbours_ang": [2.25, 2.58, 2.62, 2.66, 2.69, 2.71, 2.81, 2.92, 3.01, 3.16], "each_atom's_nearest_in_the_slab_ang": ["Ge 2.66, Ge 2.69, Ge 2.70", "Ge 2.71, Ge 2.81, Ge 2.91, Ge 2.94, Ge 3.03", "Ge 2.69, Ge 2.74, Ge 2.89", "Ge 2.57, Ge 2.70, Ge 2.71", "Ge 2.59, Ge 2.86", "Ge 2.69, Ge 2.71, Ge 2.71, Ge 2.87, Ge 2.93"], "heights_over_the_clean_slab's_highest_atom_but_H_ang": [0.63, -1.11, 0.81, 0.76, 1.7, -0.9], "largest_move_of_a_slab_atom_but_H_ang": 1.0, "bader_charge_e": 2.97, "atoms'_Hirshfeld_moments_muB": [0.0, 0.0, 0.1, 0.0, -0.1, 0.0], "moment_of_the_cell_muB": 0.0, "highest_filled_and_lowest_empty_level_on_the_mesh_from_the_vacuum_eV": [-4.18, -3.85], "binding_within_the_cluster_lifted_off_and_frozen_eV": 17.88, "binding_of_that_frozen_cluster_to_the_slab_eV": 16.15, "distance_to_its_periodic_image_ang": 7.1, "atoms_from_its_middle_ang": ["Nb 1.16 0.01 0.31", "Nb -0.91 0.21 -1.42", "Nb -1.20 -2.09 0.50", "Nb -0.93 2.05 0.44", "Nb 0.84 -2.40 1.39", "Nb 1.05 2.22 -1.22"], "nearest_slab_atoms_ang": ["Ge -3.28 1.72 -0.55", "Ge 0.88 -2.22 -1.19", "Ge 3.54 0.86 -0.49", "Ge 1.85 -0.14 -2.28", "Ge 0.15 1.39 -3.62", "Ge -1.43 2.89 -2.08", "Ge -0.34 4.58 -0.36", "Ge -1.34 -3.10 -2.05", "Ge 2.56 -3.95 -0.28", "Ge -2.14 -4.73 -0.21", "Ge -2.76 -1.50 -3.32", "Ge 3.00 4.13 -3.18"]}, "heaped": {"shape": "three-dimensional", "raised_atoms": 1, "distances_between_neighbours_ang": [2.42, 2.56, 2.56, 2.64, 2.66, 2.82, 2.82, 3.03, 3.03, 3.12, 3.16], "each_atom's_nearest_in_the_slab_ang": ["Ge 2.63, Ge 2.73, Ge 2.73, Ge 2.92, Ge 2.92, Ge 2.99", "Ge 2.76, Ge 2.76, Ge 2.81, Ge 2.81", "Ge 2.64, Ge 2.66, Ge 2.69", "Ge 2.89, Ge 2.89", "Ge 2.64, Ge 2.66, Ge 2.69", "Ge 2.75, Ge 2.76, Ge 2.76, Ge 3.07, Ge 3.07"], "heights_over_the_clean_slab's_highest_atom_but_H_ang": [-1.31, 0.07, 0.79, 1.23, 0.79, -0.91], "largest_move_of_a_slab_atom_but_H_ang": 1.02, "bader_charge_e": 3.27, "atoms'_Hirshfeld_moments_muB": [0.1, 1.0, 0.3, 0.2, 0.3, -0.1], "moment_of_the_cell_muB": 2.0, "highest_filled_and_lowest_empty_level_on_the_mesh_from_the_vacuum_eV": [-4.17, -4.02], "binding_within_the_cluster_lifted_off_and_frozen_eV": 18.0, "binding_of_that_frozen_cluster_to_the_slab_eV": 16.94, "distance_to_its_periodic_image_ang": 7.5, "atoms_from_its_middle_ang": ["Nb 0.35 0.35 -1.42", "Nb 2.36 2.36 -0.04", "Nb 0.07 -1.81 0.68", "Nb 0.86 0.86 1.12", "Nb -1.81 0.07 0.68", "Nb -1.84 -1.84 -1.02"], "nearest_slab_atoms_ang": ["Ge -0.87 -0.86 -3.40", "Ge -4.29 -0.20 -0.16", "Ge -0.20 -4.29 -0.16", "Ge 0.76 -2.31 -1.84", "Ge -2.31 0.76 -1.84", "Ge 2.53 -1.12 -0.16", "Ge -1.12 2.53 -0.16", "Ge 5.03 1.70 -0.26", "Ge 1.70 5.03 -0.25", "Ge 3.40 0.51 -1.88", "Ge 0.51 3.40 -1.88", "Ge 2.00 2.00 -3.29", "Ge -3.66 -3.66 -2.91", "Ge 0.60 0.60 -4.74"]}, "reacted": {"shape": "three-dimensional", "distances_between_neighbours_ang": [2.52, 2.61, 2.62, 2.72, 2.74, 2.84, 3.02, 3.02, 3.33, 3.47], "each_atom's_nearest_in_the_slab_ang": ["Ge 2.56, Ge 2.63, Ge 2.69, Ge 2.75", "Ge 2.76, Ge 2.82, Ge 2.82, Ge 2.84, Ge 2.92, Ge 2.96", "Ge 2.50, Ge 2.53, Ge 2.54, Ge 2.63", "Ge 2.62, Ge 2.73, Ge 2.74, Ge 2.82, Ge 2.87", "Ge 2.61, Ge 2.69, Ge 2.71", "Ge 2.62, Ge 2.66, Ge 2.66, Ge 2.77"], "heights_over_the_clean_slab's_highest_atom_but_H_ang": [0.7, -1.21, 0.84, -0.28, 0.89, 0.08], "slab_bonds_parted": {"Ge–Ge": 5}, "largest_move_of_a_slab_atom_but_H_ang": 3.77, "bader_charge_e": 4.08, "atoms'_Hirshfeld_moments_muB": [0.0, 0.0, 0.0, 0.0, -0.2, 0.1], "moment_of_the_cell_muB": 0.0, "highest_filled_and_lowest_empty_level_on_the_mesh_from_the_vacuum_eV": [-4.28, -4.08], "distance_to_its_periodic_image_ang": 6.6, "atoms_from_its_middle_ang": ["Nb 0.23 2.34 0.53", "Nb 0.06 0.24 -1.38", "Nb -2.56 0.27 0.67", "Nb -1.46 -1.83 -0.45", "Nb 2.19 0.63 0.72", "Nb 1.53 -1.66 -0.09"], "nearest_slab_atoms_ang": ["Ge -2.33 2.69 0.06", "Ge -2.85 0.26 -1.84", "Ge -0.18 -0.25 1.39", "Ge 0.01 3.00 -1.93", "Ge 0.32 -2.85 -2.09", "Ge -4.80 -0.72 -0.30", "Ge 3.49 -3.36 -0.69", "Ge 0.90 4.82 -0.25", "Ge 2.86 0.05 -1.82", "Ge 4.66 1.14 -0.28", "Ge -0.80 -4.48 -0.37", "Ge 1.52 1.55 -3.33", "Ge -1.42 -1.44 -3.24", "Ge 0.01 0.08 -4.64"]}}, "states_in_HSE06+D3(BJ)": {"flat": {"moment_of_the_cell_muB": 0.0, "highest_filled_and_lowest_empty_level_on_the_mesh_from_the_vacuum_eV": [-4.17, -3.65]}, "heaped": {"moment_of_the_cell_muB": 2.0, "highest_filled_and_lowest_empty_level_on_the_mesh_from_the_vacuum_eV": [-4.18, -3.79]}, "clean slab": {"band_edges_from_the_vacuum_on_a_2x2_mesh_through_Gamma_eV": [-5.05, -4.41]}, "D3's_part_of_heaped_less_flat_which_can_jump_with_coordination_eV": -0.13}, "lone_adatom": {"binding_against_the_free_atom_eV": {"r²SCAN+rVV10": 5.71, "PBEsol": 6.51, "rev-vdW-DF2": 6.12, "HSE06+D3(BJ)": 5.53}, "in_r²SCAN+rVV10": {"each_atom's_nearest_in_the_slab_ang": ["Ge 2.49, Ge 2.51, Ge 2.55, Ge 2.55, Ge 2.55, Ge 2.55"], "heights_over_the_clean_slab's_highest_atom_but_H_ang": [-0.29], "largest_move_of_a_slab_atom_but_H_ang": 0.74, "bader_charge_e": 1.01, "atoms'_Hirshfeld_moments_muB": [0.0], "moment_of_the_cell_muB": 1.0, "highest_filled_and_lowest_empty_level_on_the_mesh_from_the_vacuum_eV": [-4.97, -4.35]}}, "free_atom's_unpaired_electrons": {"r²SCAN+rVV10": 5.0, "PBEsol": 5.0, "rev-vdW-DF2": 5.0, "HSE06+D3(BJ)": 5.0}, "bulk_metal_cohesive_energy_eV": {"r²SCAN+rVV10": 6.76, "PBEsol": 7.7, "rev-vdW-DF2": 7.34}, "clean_slab_in_r²SCAN+rVV10": {"band_edges_from_the_vacuum_on_a_2x2_mesh_through_Gamma_eV": [-4.95, -4.65]}, "other_runs": "Those of the lone adatom, the clean slab and the other references are in this pair's record of two atoms, and each smaller cluster's in its own.", "notes_on_the_results": {"doubts": ["Under the lone adatom, a slab atom over 4.5 Å away moved by 0.5 Å, so its energy may include a change of the surface itself.", "Under the flat cluster of 5, a slab atom over 4.5 Å away moved by 1.0 Å, so its energy may include a change of the surface itself.", "An atom of the flat cluster of 5 lies 0.8 Å below the slab's highest atom but H, and so in the surface or a hollow of it.", "An atom of the heaped cluster of 5 lies 1.4 Å below the slab's highest atom but H, and so in the surface or a hollow of it.", "An atom of the flat cluster lies 1.1 Å below the slab's highest atom but H, and so in the surface or a hollow of it.", "Under the heaped cluster, a slab atom over 4.5 Å away moved by 1.0 Å, so its energy may include a change of the surface itself.", "An atom of the heaped cluster lies 1.3 Å below the slab's highest atom but H, and so in the surface or a hollow of it.", "The lone adatom is only metastable. A separate search found one that stretches or opens a bond of the surface, and is more strongly bound by 0.41 eV in r²SCAN+rVV10 (7% of its binding).", "With 6 Nb a learned potential gave a lower structure that came too near its periodic image, such as an endless chain, so a larger cell may hold a lower and longer shape.", "With 2, 5 and 6 Nb a reacted structure lies lower in r²SCAN+rVV10, so the intact ones that the energies use are only metastable.", "The program questioned the state or energy of the free atom in PBEsol (fractionally_occupied_shell) and the free atom in rev-vdW-DF2 (fractionally_occupied_shell)."]}, "run_times": ["relaxations with a learned potential, and not DFT, 5 runs (78 atoms): 1 to 32 s each on one shared H100.", "search for a cluster's structures on the learned potential PET-MAD-S v1.6.0 (78 atoms): 698 s on 8 vCPUs (AMD EPYC).", "search for a cluster's structures on the learned potential PET-OMat-S v1.0.0 (78 atoms): 654 s on 8 vCPUs (AMD EPYC).", "r²SCAN+rVV10 points of a first look at a cluster, in the DFT code, 12 runs (78 atoms): 14 to 24 s each on one H100.", "r²SCAN+rVV10 points of a first look at a cluster (first steps chosen on PET-MAD-S v1.6.0, corrected to them), in the DFT code, 6 runs (78 atoms): 24 to 32 s each on one H100.", "r²SCAN+rVV10 points of a first look at a cluster (first steps chosen on PET-OMat-S v1.0.0, corrected to them), in the DFT code, 4 runs (78 atoms): 21 to 30 s each on one H100.", "r²SCAN+rVV10 points that relax a cluster, in the DFT code, 5 runs (78 atoms): 18 to 26 s each on one H100.", "r²SCAN+rVV10 points that relax a cluster (first steps chosen on PET-MAD-S v1.6.0, corrected to them), in the DFT code (78 atoms): 35 s on one H100.", "r²SCAN+rVV10 points that relax a cluster, with the search for lower states, in the DFT code, 3 runs (78 atoms): 34 to 50 s each on one H100.", "PBEsol points that relax a cluster, with the search for lower states, in the DFT code, 3 runs (78 atoms): 25 to 57 s each on one H100.", "rev-vdW-DF2 points that relax a cluster, with the search for lower states, in the DFT code, 2 runs (78 atoms): 29 to 64 s each on one H100.", "HSE06+D3(BJ) single point of a cluster on its slab, with the search for lower states, in the DFT code, 2 runs (78 atoms): 67 to 163 s each on one H100.", "r²SCAN+rVV10 single points of a cluster lifted off its slab, with the search for lower states, in the DFT code, 2 runs (6 atoms): 26 to 31 s each on one H100."]}